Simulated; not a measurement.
{"series": "Reactions of In(CH3)3 in the gas: insertion at In–CH3", "what_changes": "the other molecule", "about": "These values are gathered from the members' own records, and the series may have further members that aren't given here. A pair of members is compared in the methods that have both. The methods disagree on it if two put it in opposite orders, each by more than any stated margin, and it's otherwise too close to tell if one is within that margin. Signs are counted likewise. A percentage is null where the mean size is within the margin. Agreement between methods doesn't show that they're right.", "quantities": [{"quantity": "the reaction's enthalpy at 298 K, in kJ/mol", "methods_and_checks": ["Single points in def2-TZVPD in PySCF, on ωB97X-D3(BJ) structures (or in a few cases ωB97X-V's) that the learned potential OrbMol-v2 proposed, with harmonic thermal terms. Each is one reaction of free molecules in the gas, which was listed by rule, and the pair may react faster in another way. Against measurements on small molecules, ωB97M-V missed three of our five marks. Its reaction enthalpies are off by 7 kJ/mol on average (8%) in 27 cases with no transition metal, which passed, and by 20 (24%) in 14 with one, which missed. Its 16 rates of abstraction are off threefold on average, which passed. Its 12 other rates are off twentyfold, and their changes between like cases by 106%, which missed. The worst are its only two of transition metals: Ti(NMe2)4 with NH3 is ten million times too slow, for no known reason, and Fe(CO)4 with H2, which changes spin, 20,000 times too fast. Its 20 activation energies are off by 7 kJ/mol (42%), which missed. In that order CCSD(T), which lacks that Ti case, is off by 6%, 16%, elevenfold, eightfold and 21%. Four more cases have no calculated rate. Nearly all the rates are of silanes and germanes, and none is of Mo, W, Ru, Rh or Ir, nor of an exchange between centres, a silylation, an addition to an oxo or a transfer of O."], "members": [{"member": "In(CH3)3 + GeH2 → In(GeH2CH3)(CH3)2", "note": "Its own record has doubts.", "ωB97M-V": -202.4, "PW6B95-D3(BJ)": -207.9, "PBE0-D3(BJ)": -223.8, "r²SCAN-D4": -227.0}, {"member": "In(CH3)3 + SiCl2 → In(SiCl2CH3)(CH3)2", "ωB97M-V": -190.6, "PW6B95-D3(BJ)": -198.3, "PBE0-D3(BJ)": -214.5, "r²SCAN-D4": -213.8}, {"member": "In(CH3)3 + SiF2 → In(SiF2CH3)(CH3)2", "note": "Its own record has doubts.", "ωB97M-V": -167.6, "PW6B95-D3(BJ)": -179.1, "PBE0-D3(BJ)": -194.2, "r²SCAN-D4": -198.3}, {"member": "In(CH3)3 + SiH2 → In(SiH2CH3)(CH3)2", "note": "Its own record has doubts.", "ωB97M-V": -260.0, "PW6B95-D3(BJ)": -272.4, "PBE0-D3(BJ)": -285.7, "r²SCAN-D4": -289.8}, {"member": "In(CH3)3 + SiHCl → In(SiHClCH3)(CH3)2", "note": "Its own record has doubts.", "ωB97M-V": -228.2, "PW6B95-D3(BJ)": -237.6, "PBE0-D3(BJ)": -252.5, "r²SCAN-D4": -254.7}], "agreement": {"margin": 4.0, "all methods": {"on_each_member's_sign": {"agree": 5, "disagree": 0}, "on_each_pair's_order": {"agree": 10, "disagree": 0}}, "PW6B95-D3(BJ) against ωB97M-V": {"on_each_member's_sign": {"agree": 5, "disagree": 0}, "on_each_pair's_order": {"agree": 10, "disagree": 0}, "mean_difference": -9.3, "mean_absolute_difference_as_percent_of_the_mean_size": 4.4, "mean_absolute_difference_in_changes_between_members_as_percent_of_their_mean_size": 7.9}, "PBE0-D3(BJ) against ωB97M-V": {"on_each_member's_sign": {"agree": 5, "disagree": 0}, "on_each_pair's_order": {"agree": 10, "disagree": 0}, "mean_difference": -24.4, "mean_absolute_difference_as_percent_of_the_mean_size": 11.6, "mean_absolute_difference_in_changes_between_members_as_percent_of_their_mean_size": 5.5}, "r²SCAN-D4 against ωB97M-V": {"on_each_member's_sign": {"agree": 5, "disagree": 0}, "on_each_pair's_order": {"agree": 10, "disagree": 0}, "mean_difference": -27.0, "mean_absolute_difference_as_percent_of_the_mean_size": 12.9, "mean_absolute_difference_in_changes_between_members_as_percent_of_their_mean_size": 9.1}}}]}